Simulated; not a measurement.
{"reaction": "WO2(NH2)Cl + NH3 → WO2(NH2)2 + HCl", "what": "Protolysis in the gas: the NH2 of NH3 takes the place of Cl on W, and that leaves with its H.", "about": "One reaction of two uncharged molecules in the gas. The first is a precursor for atomic layer or chemical vapour deposition, a fragment of one or the product of its earlier exchanges, and the other a co-reactant, etchant, by-product or radical that it may meet. Such reactions run where doses overlap, and are only analogues of those on a surface. The reaction was listed by rule, so the same pair may react faster in another way, and its molecules may never have been made. Each is taken as a monomer, though some, such as BH3 and many of Al's, dimerise. Formulas show which atoms are joined, and no multiple bonds.", "method": {"program": "PySCF 2.15.1, in Gaussian basis sets with density fitting. Elements beyond Kr have scalar-relativistic core potentials, and lighter ones no relativity.", "search": "The learned potential OrbMol-v2 searched each molecule's shapes, conformers and spins. It sought the path from random guesses with the bonds half made, and by drawing the free molecules together, and followed each saddle down on both sides. Isomers of one complex are taken to interconvert freely.", "structures": "The lowest few forms of each molecule and the lowest path's saddles were relaxed in ωB97X-D3(BJ), in def2-TZVP with def2-SVP on C and H. So were that path's intermediates, and the reactants' complex and the deepest one where the potential binds them by over 34 kJ/mol, in one whole spin. That functional also gave the harmonic vibrations (by finite differences), the dipoles, the Mayer bond orders and the Hirshfeld charges, whose free atoms are spherical, spin-restricted Hartree–Fock ones.", "energies": "Single points on those structures in def2-TZVPD, with no counterpoise correction. ωB97M-V is the main method, and each molecule has the spin that is lowest in it. Open shells are unrestricted, and so is a singlet saddle, pair's complex or molecule with a partly filled d shell, where ωB97X-D3(BJ) finds that lower. Those states were tested for stability only in that functional, from which the others start. The d⁰ molecules of Cr, Ru and Os were tested too, unless a doubt says otherwise, but are taken as open shells only where all four functionals prefer that by 8 kJ/mol or more, since exact exchange favours it. Other singlet molecules are restricted and untested. r²SCAN has no exact exchange, and usually puts barriers too low. Spin–orbit coupling is left out, but for the levels of free O, OH and halogen atoms, which are from separate first-order PBE0 runs in our DFT code.", "CCSD(T)": "On restricted Hartree–Fock orbitals with a frozen core, in def2-TZVPP, plus MP2's change on going to def2-QZVPP. It isn't extrapolated to a complete basis. Transition metals' outer s and p shells, and the d shells of Ga to Br and In to I, are correlated in these valence bases with no counterpoise correction, which overbinds their saddles and complexes (by up to 26 kJ/mol, or 39%, in a few tests in MP2).", "thermal_terms": "Ideal gases at 1 bar, of rigid rotors with unscaled harmonic vibrations, each in one conformer. The entropy of modes under about 100 cm⁻¹ is damped by Grimme's formula. All the methods share these terms.", "rates": "Transition-state theory from the free reactants over each saddle, with Eckart's tunnelling. That is in series with their meeting, as hard spheres 5 Å across, and with the products' parting, by detailed balance with such a meeting (or for a single product, with its falling apart at kT/h). They're forward rates, in the limit of high pressure, with any complex in a steady state. An error of 10 kJ/mol changes one eightfold at 300 °C. The shared entropies' error can be tenfold too, and isn't in the spread."}, "known_errors": ["Against measurements on small molecules, ωB97M-V missed three of our five marks. Its reaction enthalpies are off by 7 kJ/mol on average (8%) in 27 cases with no transition metal, which passed, and by 20 (24%) in 14 with one, which missed. Its 16 rates of abstraction are off threefold on average, which passed. Its 12 other rates are off twentyfold, and their changes between like cases by 106%, which missed. The worst are its only two of transition metals: Ti(NMe2)4 with NH3 is ten million times too slow, for no known reason, and Fe(CO)4 with H2, which changes spin, 20,000 times too fast. Its 20 activation energies are off by 7 kJ/mol (42%), which missed. In that order CCSD(T), which lacks that Ti case, is off by 6%, 16%, elevenfold, eightfold and 21%. Four more cases have no calculated rate. Nearly all the rates are of silanes and germanes, and none is of Mo, W, Ru, Rh or Ir, nor of an exchange between centres, a silylation, an addition to an oxo or a transfer of O.", "In 47 random cases with a rate, most of them small, a separate search from other random starts gave one over ten times higher in 1 (2%), by 300,000 times, and over ten times lower in 2.", "DFT refines only the potential's lowest saddle for a stage, unless that fails. "], "molecules": {"WO2(NH2)Cl": {"spin": "singlet", "reacting_bonds": ["W–Cl 2.28 Å, order 1.04"], "charges_e": ["W +0.80"], "dipole_D": 4.12, "symmetry_number": 1}, "NH3": {"spin": "singlet", "reacting_bonds": ["H–N 1.01 Å, order 1.00"], "dipole_D": 1.7, "symmetry_number": 3}, "WO2(NH2)2": {"spin": "singlet", "reacting_bonds": ["W–N 1.95 Å, order 1.13"], "charges_e": ["W +0.82"], "dipole_D": 4.4, "symmetry_number": 2}, "HCl": {"spin": "singlet", "reacting_bonds": ["H–Cl 1.28 Å, order 0.99"], "dipole_D": 1.26, "symmetry_number": 1}}, "reaction_enthalpy_at_298_K_kJ_mol": {"ωB97M-V": 50.1, "PW6B95-D3(BJ)": 55.6, "PBE0-D3(BJ)": 54.6, "r²SCAN-D4": 57.4, "CCSD(T)": 52.4, "range": "7.3 kJ/mol, 14% of their mean size", "signs": "agree"}, "of_which_zero_point_kJ_mol": -10.1, "reaction_entropy_at_298_K_J_mol_K": -6.7, "ωB97M-V_reaction_free_energy_at_1_bar_kJ_mol": {"100 °C": 52.5, "200 °C": 52.8, "300 °C": 52.9, "400 °C": 52.8}, "paths": [{"whole_spin": "singlet", "tries": 240, "path": "The lowest found. A lower one may exist.", "stages": [{"saddle_between": "the reactants' complex and the products' complex, by descents in DFT", "imaginary_mode_cm-1": "500i", "enthalpy_over_the_free_reactants_at_298_K_kJ_mol": {"ωB97M-V": 53.9, "PW6B95-D3(BJ)": 57.8, "PBE0-D3(BJ)": 46.5, "r²SCAN-D4": 44.6, "CCSD(T)": 54.5, "range": "13.2 kJ/mol, 26% of their mean size", "signs": "agree"}, "of_which_zero_point_kJ_mol": -5.6, "entropy_at_298_K_J_mol_K": -148.5, "parting": ["W–Cl 3.12 Å, order 0.23", "H–N 1.44 Å, order 0.28"], "forming": ["W–N 2.05 Å, order 0.83", "H–Cl 1.45 Å, order 0.66"], "charge_on_the_first_reactants_atoms_e": -0.13, "structure_Å": "W 0.00 0.00 0.00; Cl -1.57 0.92 -2.54; N -1.86 -0.36 0.38; H -2.60 0.20 -0.02; H -2.18 -0.94 1.15; O 0.47 1.63 0.10; O 0.83 -0.88 1.19; N 0.63 -0.71 -1.82; H 1.50 -0.33 -2.17; H 0.64 -1.72 -1.94; H -0.46 -0.01 -2.45"}], "lowest_complexes_found": [{"what": "the reactants' complex", "enthalpy_over_the_free_reactants_at_298_K_kJ_mol": {"ωB97M-V": -65.7, "PW6B95-D3(BJ)": -63.1, "PBE0-D3(BJ)": -67.0, "r²SCAN-D4": -67.8, "range": "4.7 kJ/mol, 7% of their mean size", "signs": "agree"}, "entropy_at_298_K_J_mol_K": -144.6, "parting": ["W–Cl 2.36 Å, order 0.91", "H–N 1.02 Å, order 0.97"], "forming": ["W–N 2.33 Å, order 0.39", "H–Cl 2.95 Å, order 0.00"], "charge_on_the_first_reactants_atoms_e": -0.28}]}], "rates": {"°C": [100, 200, 300, 400], "log10_rate_constant_cm3_per_molecule_and_s": {"ωB97M-V": [-21.7, -19.9, -18.8, -17.9], "PW6B95-D3(BJ)": [-22.2, -20.4, -19.1, -18.2], "PBE0-D3(BJ)": [-20.7, -19.2, -18.1, -17.4], "r²SCAN-D4": [-20.4, -19.0, -18.0, -17.2], "CCSD(T)": [-21.8, -20.0, -18.8, -18.0], "range": [1.8, 1.4, 1.1, 1.0]}, "ωB97M-V_log10_chance_per_collision": [-12.4, -10.7, -9.6, -8.8], "ωB97M-V_limited_at_300_°C_by": "a saddle", "ωB97M-V_tunnelling_factor_at_the_highest_saddle": [1.2, 1.1, 1.1, 1.1]}, "run_times": ["search over shapes, conformers and spins, with the learned potential OrbMol-v2, 4 runs (2 to 9 atoms): 10 to 28 s each on 4 vCPUs (AMD EPYC).", "ωB97X-D3(BJ) relaxations and vibrations, and single points in four functionals, in PySCF, 2 runs (7 to 9 atoms): 189 to 294 s each on 8 vCPUs (AMD EPYC).", "ωB97X-D3(BJ) relaxations and vibrations, and single points in four functionals, in PySCF, 2 runs (2 to 4 atoms): 8 to 16 s each on 4 vCPUs (AMD EPYC).", "search for a reaction's path, with the learned potential OrbMol-v2, 2 runs (11 atoms): 278 to 314 s each on 16 vCPUs (AMD EPYC, Intel Xeon).", "ωB97X-D3(BJ) saddle search and vibrations, and single points in four functionals, in PySCF (11 atoms): 1,379 s on 8 vCPUs (AMD EPYC).", "ωB97X-D3(BJ) relaxation of a complex, its vibrations, and single points in four functionals, in PySCF (11 atoms): 644 s on 8 vCPUs (AMD EPYC).", "CCSD(T) in a triple-zeta basis, and MP2 in that and a quadruple-zeta one, in PySCF (11 atoms): 864 s on 16 vCPUs (Intel Xeon).", "CCSD(T) in a triple-zeta basis, and MP2 in that and a quadruple-zeta one, in PySCF, 2 runs (7 to 9 atoms): 327 to 602 s each on 8 vCPUs (AMD EPYC).", "CCSD(T) in a triple-zeta basis, and MP2 in that and a quadruple-zeta one, in PySCF, 2 runs (2 to 4 atoms): 4 to 8 s each on 4 vCPUs (AMD EPYC)."]}